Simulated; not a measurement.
{"material": "Pm-3m NiAl(110) on Pnma SnSe(100)", "family": "metals on semiconductors and insulators", "design": {"substrate": "SnSe", "film": "NiAl", "fit": 1}, "method": "One abrupt interface between two stoichiometric slabs in vacuum, at 0 K, with the film strained to the substrate. Indices are on the axes of each space group's standard setting. Each crystal was relaxed beforehand in r²SCAN+rVV10 in VASP. The learned potential PET-MAD ranked its faces and endings, and with D3 chose the arrangement, and but for magnetic metals and some other magnets set the film's thinning and inner displacements and each slab's far face, which DFT holds as they are. r²SCAN+rVV10 in our DFT code (PAW, 480 eV, dipole correction) relaxed up to 6 Å on each side of the interface, and the same atoms of each slab alone, for up to three pairs of endings. The values are those of the pair with the highest work of separation less the cost of its two cuts, which is the potential's less what the bare slabs gain in DFT. Band edges are those of the unstrained bulk crystals in HSE06, plus any spin–orbit shift from r²SCAN in VASP, lined up by the atoms' potentials in each slab's middle, and followed to the interface along any field there.", "check_against_measurements": {"summary": "The barriers were compared with published measurements on 249 pairs, whatever face was measured and with a pair's two barriers related by its measured gap, and were 0.45 eV off for electrons and 0.53 for holes (root mean square), with the largest misses on wide gaps. Their differences between two substrates under one metal beat predicting none, though for electrons only narrowly without the gaps of over 5 eV, but those between two metals on one substrate didn't: they were 0.44 eV off against 0.38, though 70% of those measured at 0.2 eV or more had the right sign. The works were compared with those of 62 pairs, mostly from liquid drops on ceramics or glass and then raised by 28% (the median by which the solid metals' calculated surface energies exceed their liquids' measured surface tensions), and were 0.76 J/m² too high on average, most of all on nitrides, SiC and diamond, and their differences were worse than predicting none (1.04 against 0.54 J/m²). The dipole is unchecked. Where two metals' barriers were calculated to differ by 0.65 eV or more, the measured difference was typically a third of that, so a ranking of metals is the calculation's, and may not hold in real contacts. The 25 electron barriers that were calculated at 0.6 eV or less, with 1.5 eV or more for holes, were 0.5 eV too low on average. About a fifth of the library was added after this comparison: most of its magnets, ordered alloys and semimetals, every crystal of over 24 atoms, and those with Pr, Nd or a noble gas. Eleven electron barriers with those metals, seven of them Cr's, were then 0.77 eV off, or 0.43 without Cr on BN, which was 2.2 eV too low. Three more were stopped unfinished.", "properties": {"electron barrier": {"bar": "missed, with an error in a change of substrate of 0.63 eV, against a bar of 0.40 and 1.31 for predicting no change", "least_change_taken_as_resolved": "0.65 eV"}, "hole barrier": {"bar": "missed, with an error in a change of substrate of 0.80 eV, against a bar of 0.40 and 1.71 for predicting no change", "least_change_taken_as_resolved": "0.8 eV"}}, "failed": {"a barrier's change between two metals on one substrate": "an error of 0.44 eV, against a bar of 0.40 and 0.38 for predicting no change", "work of separation": "an error in a change of 1.04 J/m², against a bar of 0.45 and 0.54 for predicting no change"}}, "known_limit": "Against measurements of liquid metals on crystals with a gap, this method's works of separation did worse than predicting no change. They are those of ideal, clean faces, and can be many times the measured ones, above all on diamond, SiC and nitrides.", "warnings": ["Nothing tests how far the two crystals would react in time, or whether this interface could be grown. Other faces, endings or oxygen contents can give very different values."], "substrate": {"formula": "SnSe", "space_group": "Pnma", "lattice_lengths_A": [11.486, 4.112, 4.608], "face": "(100)", "cells_in_the_ending": 1, "outer_planes_before_relaxing": "Sn, Se at 0.3 Å, Se at 2.7 Å", "on_the_relaxed_bare_face": "each element's outermost atom lies at a depth of 0.0 Å for Sn and 0.3 Å for Se", "hse06_gap_eV": 0.98, "r2scan_rvv10_gap_without_spin_orbit_coupling_eV": 0.84, "spin_orbit_coupling_included": true, "bare_ionisation_energy_eV": 4.73, "bare_electron_affinity_eV": 3.74}, "film": {"formula": "NiAl", "space_group": "Pm-3m", "lattice_lengths_A": [2.857, 2.857, 2.857], "face": "(110)", "cells_in_the_ending": 1, "outer_planes_before_relaxing": "NiAl, NiAl at 2.0 Å", "on_the_relaxed_bare_face": "each element's outermost atom lies at a depth of 0.0 Å for Al and 0.2 Å for Ni", "note": "The lattice lengths are the unstrained crystal's, and the bare levels the strained film's.", "bare_work_function_eV": 4.88}, "fit": "5 cells of NiAl(110) on 3 of SnSe(100), with [1-10] along [010], in 56.8 Å² and 108 atoms; the film is strained by +1.8% and −3.2% in the plane and +1.4% along its normal", "values": {"electron_barrier_eV": 0.5, "hole_barrier_eV": 0.48, "work_of_separation_J_per_m2": 0.89, "shortest_distance_across_A": 2.55, "interface_dipole_eV": 0.64}, "standard_errors": {}, "definitions": {"electron_barrier_eV": "The substrate's conduction edge less the Fermi level.", "hole_barrier_eV": "The Fermi level less the substrate's valence edge.", "work_of_separation_J_per_m2": "The energy to part the interface into two relaxed slabs, with the film still strained.", "shortest_distance_across_A": "The shortest distance between an atom of the substrate and one of the film.", "interface_dipole_eV": "How far joining raises the film's levels against the substrate's, from where a common vacuum level puts them."}, "search": ["the learned potential PET-MAD, with D3's dispersion, relaxed 32 placings, and has a work of separation of 0.94 J/m² for this one", "SnSe ends, before relaxing and in one cell of its face, in Sn, Se at 0.3 Å, Se at 2.7 Å", "NiAl ends, before relaxing and in one cell of its face, in NiAl, NiAl at 2.0 Å"], "other_endings": [], "bonding": "shortest distance across 2.55 Å (Ni–Sn, the film's atom first); contacts within 1.17 times their covalent radii and 0.7 Å of both atoms' shortest: Ni–Sn 5.3 per nm² at 2.55–2.66 Å", "structure": {"cell_A": [[4.112, 0.0, 0.0], [0.0, 13.824, 0.0], [0.0, 0.0, 48.0]], "symbols": "Sn Se Se Sn Sn Se Se Sn Sn Se Se Sn Sn Se Se Sn Sn Se Se Sn Sn Se Se Sn Sn Se Se Sn Sn Se Se Sn Sn Se Se Sn Sn Se Se Sn Sn Se Se Sn Sn Se Se Sn Ni Al Ni Al Ni Al Ni Al Ni Al Ni Al Ni Al Ni Al Ni Al Ni Al Ni Al Ni Al Ni Al Ni Al Ni Al Ni Al Ni Al Ni Al Ni Al Ni Al Ni Al Ni Al Ni Al Ni Al Ni Al Ni Al Ni Al Ni Al Ni Al Ni Al", "substrate_atoms": 48, "positions_from_the_learned_potential_A": [[3.07, 4.13, 7.43], [1.01, 2.27, 7.73], [3.07, 4.58, 10.13], [1.01, 1.81, 10.43], [3.08, 2.87, 13.19], [1.03, 0.09, 13.53], [3.08, 2.39, 15.92], [1.03, 0.56, 16.25], [3.08, 4.04, 18.94], [1.03, 2.22, 19.27], [3.08, 4.52, 21.66], [1.03, 1.74, 22.0], [3.08, 2.8, 24.83], [1.03, 0.13, 24.98], [3.08, 2.29, 27.59], [1.02, 0.35, 27.86], [3.07, 8.73, 7.43], [1.01, 6.88, 7.73], [3.07, 9.18, 10.13], [1.01, 6.42, 10.43], [3.08, 7.48, 13.19], [1.03, 4.7, 13.53], [3.08, 7.0, 15.92], [1.03, 5.17, 16.25], [3.08, 8.65, 18.94], [1.03, 6.82, 19.27], [3.08, 9.13, 21.66], [1.03, 6.35, 22.0], [3.08, 7.58, 24.57], [1.03, 4.63, 25.15], [3.08, 7.24, 27.38], [1.02, 5.43, 27.83], [3.07, 13.34, 7.43], [1.01, 11.49, 7.73], [3.07, 13.79, 10.13], [1.01, 11.03, 10.43], [3.08, 12.08, 13.19], [1.03, 9.3, 13.53], [3.08, 11.61, 15.92], [1.03, 9.78, 16.25], [3.08, 13.26, 18.94], [1.03, 11.43, 19.27], [3.08, 13.74, 21.66], [1.03, 10.96, 22.0], [3.08, 12.15, 24.6], [1.02, 9.36, 24.93], [3.08, 11.69, 27.35], [1.02, 9.84, 27.84], [3.06, 5.01, 40.44], [1.0, 6.39, 40.57], [1.0, 5.01, 38.43], [3.06, 6.39, 38.48], [3.05, 5.01, 36.44], [1.0, 6.39, 36.43], [1.0, 5.01, 34.4], [3.06, 6.38, 34.4], [3.07, 5.01, 32.33], [1.01, 6.38, 32.35], [1.01, 5.0, 30.28], [3.07, 6.42, 30.29], [3.06, 7.77, 40.44], [1.0, 9.16, 40.57], [1.0, 7.77, 38.43], [3.06, 9.16, 38.48], [3.05, 7.77, 36.44], [1.0, 9.16, 36.43], [1.0, 7.77, 34.39], [3.06, 9.16, 34.4], [3.07, 7.76, 32.4], [1.01, 9.16, 32.38], [1.01, 7.78, 30.41], [3.07, 9.15, 30.37], [3.06, 10.54, 40.44], [1.0, 11.92, 40.57], [1.0, 10.54, 38.43], [3.06, 11.92, 38.48], [3.05, 10.54, 36.44], [1.0, 11.92, 36.43], [1.0, 10.55, 34.39], [3.06, 11.92, 34.4], [3.07, 10.56, 32.36], [1.01, 11.93, 32.32], [1.01, 10.5, 30.37], [3.07, 11.91, 30.16], [3.06, 13.3, 40.44], [1.0, 0.86, 40.57], [1.0, 13.3, 38.43], [3.06, 0.86, 38.48], [3.05, 13.3, 36.44], [1.0, 0.86, 36.43], [1.0, 13.3, 34.39], [3.06, 0.86, 34.39], [3.07, 13.29, 32.35], [1.01, 0.86, 32.37], [1.01, 13.34, 30.31], [3.07, 0.87, 30.36], [3.06, 2.24, 40.44], [1.0, 3.63, 40.57], [1.0, 2.24, 38.43], [3.06, 3.63, 38.48], [3.05, 2.24, 36.44], [1.0, 3.63, 36.43], [1.0, 2.25, 34.38], [3.06, 3.63, 34.39], [3.07, 2.26, 32.37], [1.01, 3.64, 32.35], [1.01, 2.24, 30.43], [3.07, 3.61, 30.21]], "relaxed_positions_A": [[3.07, 4.13, 7.43], [1.01, 2.27, 7.73], [3.07, 4.58, 10.13], [1.01, 1.81, 10.43], [3.08, 2.87, 13.19], [1.03, 0.09, 13.53], [3.08, 2.39, 15.92], [1.03, 0.56, 16.25], [3.08, 4.04, 18.94], [1.03, 2.22, 19.27], [3.08, 4.52, 21.66], [1.03, 1.74, 22.0], [3.08, 2.85, 24.8], [1.02, 0.18, 24.94], [3.07, 2.34, 27.6], [1.02, 0.39, 27.88], [3.07, 8.73, 7.43], [1.01, 6.88, 7.73], [3.07, 9.18, 10.13], [1.01, 6.42, 10.43], [3.08, 7.48, 13.19], [1.03, 4.7, 13.53], [3.08, 7.0, 15.92], [1.03, 5.17, 16.25], [3.08, 8.65, 18.94], [1.03, 6.82, 19.27], [3.08, 9.13, 21.66], [1.03, 6.35, 22.0], [3.08, 7.57, 24.59], [1.02, 4.67, 25.12], [3.08, 7.22, 27.41], [1.02, 5.38, 27.84], [3.07, 13.34, 7.43], [1.01, 11.49, 7.73], [3.07, 13.79, 10.13], [1.01, 11.03, 10.43], [3.08, 12.08, 13.19], [1.03, 9.3, 13.53], [3.08, 11.61, 15.92], [1.03, 9.78, 16.25], [3.08, 13.26, 18.94], [1.03, 11.43, 19.27], [3.08, 13.74, 21.66], [1.03, 10.96, 22.0], [3.08, 12.23, 24.51], [1.02, 9.36, 24.97], [3.08, 11.73, 27.31], [1.02, 9.91, 27.8], [3.07, 5.0, 40.49], [1.01, 6.38, 40.62], [1.01, 5.0, 38.49], [3.07, 6.38, 38.54], [3.06, 5.0, 36.49], [1.01, 6.38, 36.48], [1.01, 4.99, 34.45], [3.06, 6.37, 34.44], [3.07, 4.99, 32.35], [1.01, 6.36, 32.4], [1.01, 5.0, 30.36], [3.07, 6.4, 30.29], [3.07, 7.76, 40.49], [1.01, 9.15, 40.62], [1.01, 7.76, 38.49], [3.07, 9.14, 38.54], [3.06, 7.76, 36.49], [1.01, 9.14, 36.48], [1.01, 7.76, 34.43], [3.06, 9.15, 34.43], [3.07, 7.74, 32.42], [1.01, 9.15, 32.42], [1.01, 7.76, 30.5], [3.07, 9.13, 30.4], [3.07, 10.53, 40.49], [1.01, 11.91, 40.62], [1.01, 10.53, 38.49], [3.07, 11.91, 38.54], [3.06, 10.53, 36.49], [1.01, 11.91, 36.48], [1.01, 10.54, 34.44], [3.06, 11.91, 34.43], [3.07, 10.55, 32.38], [1.01, 11.91, 32.35], [1.01, 10.48, 30.4], [3.07, 11.91, 30.15], [3.07, 13.29, 40.49], [1.01, 0.85, 40.62], [1.01, 13.29, 38.49], [3.07, 0.85, 38.54], [3.06, 13.29, 36.49], [1.01, 0.85, 36.48], [1.01, 13.29, 34.44], [3.06, 0.84, 34.43], [3.07, 13.27, 32.36], [1.01, 0.84, 32.42], [1.01, 13.34, 30.39], [3.07, 0.86, 30.37], [3.07, 2.23, 40.49], [1.01, 3.62, 40.62], [1.01, 2.23, 38.49], [3.07, 3.62, 38.54], [3.06, 2.23, 36.49], [1.01, 3.62, 36.48], [1.01, 2.23, 34.43], [3.06, 3.62, 34.43], [3.07, 2.25, 32.4], [1.01, 3.63, 32.4], [1.01, 2.23, 30.51], [3.07, 3.59, 30.21]], "largest_force_eV_per_A": 0.023}, "run_times": ["structure search with the learned potential PET-MAD and D3 (108 atoms): 106 s on 16 vCPUs (AMD EPYC).", "r²SCAN+rVV10 potentials and edges of a bulk crystal in our DFT code (8 atoms): 18 s on 16 vCPUs (AMD EPYC).", "HSE06 band edges of a bulk crystal in our DFT code (8 atoms): 15 s on 16 vCPUs (AMD EPYC).", "r²SCAN+rVV10 relaxation of a slab in our DFT code, 3 runs (48 to 108 atoms): 44 to 329 s each on 16 vCPUs (AMD EPYC, Intel Xeon).", "r²SCAN+rVV10 single point of a slab in our DFT code, 3 runs (48 to 108 atoms): 19 to 226 s each on 16 vCPUs (AMD EPYC)."]}